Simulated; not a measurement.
{"material": "I4/mmm Sr₂TiO₄(001) on P-3m1 ZrSe₂(0001)", "family": "junctions of semiconductors and insulators", "design": {"substrate": "ZrSe2", "film": "Sr2TiO4", "fit": 1}, "method": "One abrupt interface between two stoichiometric slabs in vacuum, at 0 K, with the film strained to the substrate. Indices are on the axes of each space group's standard setting. Each crystal was relaxed beforehand in r²SCAN+rVV10 in VASP. The learned potential PET-MAD ranked its faces and endings, and with D3 chose the arrangement, and but for magnetic metals and some other magnets set the film's thinning and inner displacements and each slab's far face, which DFT holds as they are. r²SCAN+rVV10 in our DFT code (PAW, 480 eV, dipole correction) relaxed up to 6 Å on each side of the interface, and the same atoms of each slab alone, for up to three pairs of endings. The values are those of the pair with the highest work of separation less the cost of its two cuts, which is the potential's less what the bare slabs gain in DFT. Band edges are those of the unstrained bulk crystals in HSE06, plus any spin–orbit shift from r²SCAN in VASP, lined up by the atoms' potentials in each slab's middle, and followed to the interface along any field there.", "check_against_measurements": {"summary": "The valence offsets were compared with published measurements on 103 pairs, whatever face was measured, and the conduction offsets on 40, many of them derived from measured gaps. They were 0.91 and 0.93 eV off (root mean square). Half of the valence offsets were within 0.38 eV, but 19 missed by over 1 eV, and the worst by 3.9 eV. Sorted afterwards, those with a face that is said to be made neutral by a partly filled plane, or with a warning of a field, did no better than predicting no change, and those with a gap of over 6 eV were about 1.2 eV off. The work and the dipole are unchecked. About a fifth of the library was added after this comparison: most of its magnets, ordered alloys and semimetals, every crystal of over 24 atoms, and those with Pr, Nd or a noble gas.", "properties": {"valence offset": {"bar": "missed, with a mean error in a change of 0.92 eV, against a bar of 0.35 and 1.76 for predicting no change", "least_change_taken_as_resolved": "0.95 eV"}, "conduction offset": {"bar": "missed, with a mean error in a change of 0.70 eV, against a bar of 0.35 and 1.42 for predicting no change", "least_change_taken_as_resolved": "0.95 eV"}}}, "known_limit": "Our DFT code often warns that a k-mesh, which is shifted off Γ, lacks the crystal's symmetry. For 107 bulk crystals with that warning, the HSE06 gaps were within 0.1 eV of VASP's. Its effect on the slabs is untested.", "warnings": ["Nothing tests how far the two crystals would react in time, or whether this interface could be grown. Other faces, endings or oxygen contents can give very different values."], "substrate": {"formula": "ZrSe2", "space_group": "P-3m1", "lattice_lengths_A": [3.796, 3.796, 6.192], "face": "(0001)", "cells_in_the_ending": 1, "outer_planes_before_relaxing": "Se, Zr at 1.6 Å", "on_the_relaxed_bare_face": "each element's outermost atom lies at a depth of 0.0 Å for Se and 1.6 Å for Zr", "hse06_gap_eV": 0.85, "r2scan_rvv10_gap_without_spin_orbit_coupling_eV": 0.6, "spin_orbit_coupling_included": true, "bare_ionisation_energy_eV": 5.95, "bare_electron_affinity_eV": 5.1}, "film": {"formula": "Sr2TiO4", "space_group": "I4/mmm", "lattice_lengths_A": [3.881, 3.881, 12.579], "face": "(001)", "cells_in_the_ending": 1, "outer_planes_before_relaxing": "SrO, TiO₂ at 2.0 Å", "on_the_relaxed_bare_face": "each element's outermost atom lies at a depth of 0.0 Å for O, 0.2 Å for Sr and 1.9 Å for Ti", "note": "The lattice lengths are the unstrained crystal's, and the bare levels the strained film's.", "hse06_gap_eV": 3.53, "r2scan_rvv10_gap_without_spin_orbit_coupling_eV": 2.43, "spin_orbit_coupling_included": true, "bare_ionisation_energy_eV": 4.84, "bare_electron_affinity_eV": 1.3}, "fit": "5 cells of Sr₂TiO₄(001) on 6 of ZrSe₂(0001), with [010] along [11-20], in 74.9 Å² and 177 atoms; the film is strained by +1.6% and −2.2% in the plane and +0.4% along its normal", "values": {"valence_offset_eV": -0.04, "conduction_offset_eV": 2.65, "work_of_separation_J_per_m2": 0.4, "shortest_distance_across_A": 3.08, "interface_dipole_eV": -1.15, "alignment": "between types I and II, as the two valence edges are nearly level"}, "standard_errors": {}, "definitions": {"valence_offset_eV": "The film's valence edge less the substrate's.", "conduction_offset_eV": "The film's conduction edge less the substrate's.", "work_of_separation_J_per_m2": "The energy to part the interface into two relaxed slabs, with the film still strained.", "shortest_distance_across_A": "The shortest distance between an atom of the substrate and one of the film.", "interface_dipole_eV": "How far joining raises the film's levels against the substrate's, from where a common vacuum level puts them."}, "search": ["the learned potential PET-MAD, with D3's dispersion, relaxed 32 placings, and has a work of separation of 0.70 J/m² for this one", "ZrSe₂ ends, before relaxing and in one cell of its face, in Se, Zr at 1.6 Å", "Sr₂TiO₄ ends, before relaxing and in one cell of its face, in SrO, TiO₂ at 2.0 Å"], "other_endings": [], "bonding": "shortest distance across 3.08 Å (O–Se, the film's atom first); contacts within 1.17 times their covalent radii and 0.7 Å of both atoms' shortest: Sr–Se 6.7 per nm² at 3.29–3.50 Å", "structure": {"cell_A": [[3.796, 0.0, 0.0], [0.0, 19.724, 0.0], [0.0, 0.0, 56.0]], "symbols": "Se Zr Se Se Zr Se Se Zr Se Se Zr Se Se Zr Se Se Zr Se Se Zr Se Se Zr Se Se Zr Se Se Zr Se Se Zr Se Se Zr Se Se Zr Se Se Zr Se Se Zr Se Se Zr Se Se Zr Se Se Zr Se Se Zr Se Se Zr Se Se Zr Se Se Zr Se Se Zr Se Se Zr Se O Sr Ti O O Sr O O Sr Ti O O Sr O O Sr Ti O O Sr O O Sr Ti O O Sr O O Sr Ti O O Sr O O Sr Ti O O Sr O O Sr Ti O O Sr O O Sr Ti O O Sr O O Sr Ti O O Sr O O Sr Ti O O Sr O O Sr Ti O O Sr O O Sr Ti O O Sr O O Sr Ti O O Sr O O Sr Ti O O Sr O O Sr Ti O O Sr O", "substrate_atoms": 72, "positions_from_the_learned_potential_A": [[1.9, 1.1, 7.42], [3.79, 19.72, 8.98], [3.79, 2.19, 10.54], [1.9, 1.1, 13.56], [0.0, 0.0, 15.13], [3.8, 2.19, 16.69], [1.9, 1.1, 19.75], [0.0, 0.0, 21.32], [3.8, 2.19, 22.89], [1.9, 1.11, 25.89], [0.0, 0.01, 27.43], [3.79, 2.2, 29.02], [0.0, 4.38, 7.42], [1.89, 3.28, 8.98], [1.9, 5.48, 10.54], [3.8, 4.38, 13.56], [1.9, 3.29, 15.13], [1.9, 5.48, 16.69], [3.8, 4.38, 19.75], [1.9, 3.29, 21.32], [1.9, 5.48, 22.89], [3.79, 4.4, 25.88], [1.89, 3.32, 27.43], [1.89, 5.49, 29.02], [1.9, 7.67, 7.42], [3.79, 6.57, 8.98], [3.79, 8.77, 10.54], [1.9, 7.67, 13.56], [-0.0, 6.57, 15.13], [3.8, 8.77, 16.69], [1.9, 7.67, 19.75], [-0.0, 6.57, 21.32], [3.8, 8.77, 22.89], [1.9, 7.67, 25.87], [3.8, 6.6, 27.43], [0.02, 8.77, 29.03], [0.0, 10.96, 7.42], [1.89, 9.85, 8.98], [1.9, 12.05, 10.54], [-0.0, 10.96, 13.56], [1.9, 9.86, 15.13], [1.9, 12.05, 16.69], [-0.0, 10.96, 19.75], [1.9, 9.86, 21.32], [1.9, 12.05, 22.89], [0.01, 10.95, 25.89], [1.91, 9.85, 27.43], [1.9, 12.04, 29.04], [1.9, 14.24, 7.42], [3.79, 13.14, 8.98], [3.79, 15.34, 10.54], [1.9, 14.25, 13.56], [-0.0, 13.15, 15.13], [-0.0, 15.34, 16.69], [1.9, 14.25, 19.75], [-0.0, 13.15, 21.32], [-0.0, 15.34, 22.89], [1.9, 14.23, 25.91], [3.79, 13.12, 27.45], [3.78, 15.34, 29.04], [0.0, 17.53, 7.42], [1.89, 16.43, 8.98], [1.9, 18.63, 10.54], [3.8, 17.53, 13.56], [1.9, 16.44, 15.13], [1.9, 18.63, 16.69], [3.8, 17.53, 19.75], [1.9, 16.44, 21.32], [1.9, 18.63, 22.89], [3.79, 17.52, 25.91], [1.89, 16.42, 27.45], [1.91, 18.64, 29.01], [2.97, 0.78, 48.58], [1.08, 18.54, 48.42], [2.97, 0.79, 46.64], [1.07, 0.78, 46.62], [2.97, 18.53, 46.63], [1.07, 18.54, 44.77], [2.97, 0.78, 44.62], [1.07, 18.53, 42.3], [2.97, 0.78, 42.15], [1.07, 18.53, 40.31], [2.97, 18.54, 40.31], [1.07, 0.78, 40.31], [2.97, 0.78, 38.47], [1.07, 18.53, 38.31], [2.97, 0.79, 36.03], [1.07, 18.53, 35.82], [2.96, 0.79, 33.98], [1.07, 0.78, 34.03], [2.97, 18.53, 34.01], [1.05, 18.56, 32.14], [2.95, 16.58, 32.07], [2.97, 16.56, 48.58], [1.08, 14.6, 48.42], [2.97, 16.57, 46.64], [1.07, 16.56, 46.62], [2.97, 14.59, 46.63], [1.07, 14.59, 44.77], [2.97, 16.56, 44.62], [1.07, 14.59, 42.3], [2.97, 16.56, 42.15], [1.07, 14.59, 40.31], [2.97, 14.59, 40.31], [1.07, 16.56, 40.31], [2.97, 16.56, 38.47], [1.07, 14.59, 38.31], [2.96, 16.55, 36.03], [1.07, 14.59, 35.81], [2.97, 16.57, 33.96], [1.07, 16.55, 34.02], [2.97, 14.59, 33.98], [1.09, 14.6, 32.12], [3.0, 12.63, 32.06], [2.97, 12.62, 48.58], [1.08, 10.65, 48.42], [2.97, 12.62, 46.64], [1.07, 12.62, 46.62], [2.97, 10.64, 46.63], [1.07, 10.65, 44.77], [2.97, 12.62, 44.62], [1.07, 10.65, 42.3], [2.97, 12.62, 42.15], [1.07, 10.65, 40.31], [2.97, 10.65, 40.31], [1.07, 12.62, 40.31], [2.97, 12.62, 38.47], [1.07, 10.65, 38.31], [2.98, 12.61, 36.02], [1.07, 10.66, 35.81], [2.97, 12.63, 33.95], [1.08, 12.61, 34.01], [2.97, 10.64, 33.97], [1.07, 10.65, 32.11], [2.93, 8.66, 32.07], [2.97, 8.67, 48.58], [1.08, 6.71, 48.42], [2.97, 8.68, 46.64], [1.07, 8.67, 46.62], [2.97, 6.7, 46.63], [1.07, 6.7, 44.77], [2.97, 8.67, 44.62], [1.07, 6.7, 42.3], [2.97, 8.67, 42.15], [1.07, 6.7, 40.31], [2.97, 6.7, 40.31], [1.07, 8.67, 40.31], [2.97, 8.67, 38.47], [1.07, 6.7, 38.31], [2.95, 8.68, 36.02], [1.07, 6.7, 35.81], [2.97, 8.68, 33.96], [1.06, 8.67, 34.01], [2.97, 6.7, 33.98], [1.07, 6.71, 32.11], [3.0, 4.71, 32.07], [2.97, 4.73, 48.58], [1.08, 2.76, 48.42], [2.97, 4.73, 46.64], [1.07, 4.73, 46.62], [2.97, 2.75, 46.63], [1.07, 2.76, 44.77], [2.97, 4.73, 44.62], [1.07, 2.76, 42.3], [2.97, 4.73, 42.15], [1.07, 2.76, 40.31], [2.97, 2.76, 40.31], [1.07, 4.73, 40.31], [2.97, 4.73, 38.47], [1.07, 2.76, 38.31], [2.98, 4.73, 36.03], [1.07, 2.76, 35.82], [2.97, 4.73, 33.95], [1.08, 4.72, 34.02], [2.97, 2.75, 33.99], [1.07, 2.75, 32.13], [2.96, 0.77, 32.08]], "relaxed_positions_A": [[1.9, 1.1, 7.42], [3.79, 19.72, 8.98], [3.79, 2.19, 10.54], [1.9, 1.1, 13.56], [0.0, 0.0, 15.13], [3.8, 2.19, 16.69], [1.9, 1.1, 19.75], [0.0, 0.0, 21.32], [3.8, 2.19, 22.89], [1.91, 1.11, 25.9], [0.01, 0.01, 27.44], [3.79, 2.19, 29.03], [0.0, 4.38, 7.42], [1.89, 3.28, 8.98], [1.9, 5.48, 10.54], [3.8, 4.38, 13.56], [1.9, 3.29, 15.13], [1.9, 5.48, 16.69], [3.8, 4.38, 19.75], [1.9, 3.29, 21.32], [1.9, 5.48, 22.89], [3.8, 4.4, 25.91], [1.9, 3.32, 27.46], [1.91, 5.47, 29.06], [1.9, 7.67, 7.42], [3.79, 6.57, 8.98], [3.79, 8.77, 10.54], [1.9, 7.67, 13.56], [0.0, 6.57, 15.13], [3.8, 8.77, 16.69], [1.9, 7.67, 19.75], [0.0, 6.57, 21.32], [3.8, 8.77, 22.89], [1.91, 7.67, 25.92], [3.8, 6.6, 27.49], [0.01, 8.76, 29.08], [0.0, 10.96, 7.42], [1.89, 9.85, 8.98], [1.9, 12.05, 10.54], [0.0, 10.96, 13.56], [1.9, 9.86, 15.13], [1.9, 12.05, 16.69], [0.0, 10.96, 19.75], [1.9, 9.86, 21.32], [1.9, 12.05, 22.89], [0.01, 10.94, 25.92], [1.91, 9.85, 27.5], [1.91, 12.06, 29.07], [1.9, 14.24, 7.42], [3.79, 13.14, 8.98], [3.79, 15.34, 10.54], [1.9, 14.25, 13.56], [0.0, 13.15, 15.13], [0.0, 15.34, 16.69], [1.9, 14.25, 19.75], [0.0, 13.15, 21.32], [0.0, 15.34, 22.89], [1.9, 14.22, 25.92], [3.8, 13.12, 27.48], [3.79, 15.35, 29.05], [0.0, 17.53, 7.42], [1.89, 16.43, 8.98], [1.9, 18.63, 10.54], [3.8, 17.53, 13.56], [1.9, 16.44, 15.13], [1.9, 18.63, 16.69], [3.8, 17.53, 19.75], [1.9, 16.44, 21.32], [1.9, 18.63, 22.89], [3.8, 17.52, 25.91], [1.9, 16.41, 27.46], [1.92, 18.64, 29.01], [2.96, 0.78, 48.57], [1.07, 18.54, 48.41], [2.97, 0.79, 46.63], [1.07, 0.78, 46.61], [2.97, 18.53, 46.62], [1.07, 18.54, 44.77], [2.96, 0.78, 44.61], [1.07, 18.54, 42.29], [2.97, 0.78, 42.14], [1.07, 18.54, 40.3], [2.97, 18.54, 40.3], [1.07, 0.78, 40.3], [2.97, 0.78, 38.46], [1.07, 18.54, 38.3], [2.97, 0.79, 36.01], [1.07, 18.54, 35.84], [2.97, 0.79, 33.98], [1.07, 0.78, 34.01], [2.97, 18.53, 34.0], [1.06, 18.54, 32.18], [2.96, 16.57, 32.06], [2.96, 16.56, 48.57], [1.07, 14.6, 48.41], [2.97, 16.57, 46.63], [1.07, 16.56, 46.61], [2.97, 14.59, 46.62], [1.07, 14.59, 44.77], [2.96, 16.56, 44.61], [1.07, 14.59, 42.29], [2.97, 16.56, 42.14], [1.07, 14.59, 40.3], [2.97, 14.59, 40.3], [1.07, 16.56, 40.3], [2.97, 16.56, 38.46], [1.07, 14.59, 38.3], [2.96, 16.56, 36.01], [1.07, 14.6, 35.84], [2.97, 16.57, 33.98], [1.07, 16.56, 34.01], [2.97, 14.59, 33.99], [1.08, 14.59, 32.17], [2.99, 12.62, 32.04], [2.96, 12.62, 48.57], [1.07, 10.65, 48.41], [2.97, 12.62, 46.63], [1.07, 12.62, 46.61], [2.97, 10.65, 46.62], [1.07, 10.65, 44.77], [2.96, 12.62, 44.61], [1.07, 10.65, 42.29], [2.97, 12.62, 42.14], [1.07, 10.65, 40.3], [2.97, 10.65, 40.3], [1.07, 12.62, 40.3], [2.97, 12.62, 38.46], [1.07, 10.65, 38.3], [2.98, 12.61, 36.0], [1.07, 10.65, 35.84], [2.97, 12.62, 33.98], [1.08, 12.61, 34.0], [2.97, 10.64, 33.98], [1.07, 10.65, 32.16], [2.94, 8.67, 32.04], [2.96, 8.67, 48.57], [1.07, 6.71, 48.41], [2.97, 8.68, 46.63], [1.07, 8.67, 46.61], [2.97, 6.7, 46.62], [1.07, 6.7, 44.77], [2.96, 8.67, 44.61], [1.07, 6.7, 42.29], [2.97, 8.67, 42.14], [1.07, 6.7, 40.3], [2.97, 6.7, 40.3], [1.07, 8.67, 40.3], [2.97, 8.67, 38.46], [1.07, 6.7, 38.3], [2.96, 8.67, 35.99], [1.07, 6.69, 35.84], [2.96, 8.68, 33.99], [1.06, 8.67, 33.99], [2.97, 6.7, 33.98], [1.06, 6.71, 32.16], [2.99, 4.72, 32.05], [2.96, 4.73, 48.57], [1.07, 2.76, 48.41], [2.97, 4.73, 46.63], [1.07, 4.73, 46.61], [2.97, 2.76, 46.62], [1.07, 2.76, 44.77], [2.96, 4.73, 44.61], [1.07, 2.76, 42.29], [2.97, 4.73, 42.14], [1.07, 2.76, 40.3], [2.97, 2.76, 40.3], [1.07, 4.73, 40.3], [2.97, 4.73, 38.46], [1.07, 2.76, 38.3], [2.97, 4.73, 36.0], [1.07, 2.76, 35.84], [2.97, 4.73, 33.97], [1.08, 4.73, 34.0], [2.97, 2.76, 33.99], [1.08, 2.76, 32.17], [2.96, 0.78, 32.06]], "largest_force_eV_per_A": 0.078}, "run_times": ["structure search with the learned potential PET-MAD and D3 (177 atoms): 182 s on 16 vCPUs (AMD EPYC).", "r²SCAN+rVV10 potentials and edges of a bulk crystal in our DFT code, 2 runs (3 to 7 atoms): 4 to 6 s each on 16 vCPUs (AMD EPYC).", "HSE06 band edges of a bulk crystal in our DFT code, 2 runs (3 to 7 atoms): 5 to 7 s each on 16 vCPUs (AMD EPYC).", "r²SCAN+rVV10 relaxation of a slab in our DFT code, 3 runs (72 to 177 atoms): 85 to 2,226 s each on 16 vCPUs (Intel Xeon).", "r²SCAN+rVV10 single point of a slab in our DFT code, 3 runs (72 to 177 atoms): 113 to 669 s each on 16 vCPUs (Intel Xeon)."]}